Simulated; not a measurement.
{"formula": "Zr6C4P", "space_group": "Cmcm", "property": "Bader charges", "method": {"name": "r²SCAN, with Bader's analysis of the density", "program": "our DFT code", "known_error": "In our tests on over 100 crystals, our DFT code's and VASP's mean charges of an element differed by 0.01 e in the median, and by about 0.3 e at most, in perchlorates, where our DFT code's match a calculation with all the electrons."}, "notes": ["Sites are numbered by element in the order of the structure's list, and are given only where an element's atoms differ by 0.05 e or more.", "A Bader charge is not an oxidation state: in a salt it's usually smaller, and in an alloy it also counts how the atoms share the space.", "Our own script averages the atoms' charges, and gives any maximum of the density on a bond between two like atoms of a non-metal or metalloid to those atoms.", "Electrons between the atoms, as in an electride, count as an atom's unless the density has a maximum there."], "values": {"mean_charges_e": {"Zr": 1.72, "C": -2.12, "P": -1.86}, "charges_of_unlike_sites_e": {"Zr1": 1.92, "Zr2": 1.35, "Zr3": 1.88, "Zr4": 1.65}, "mean_basin_volumes_Å3": {"Zr": 13.3, "C": 15.0, "P": 24.0}}, "structure": {"cell": {"a": 3.405, "b": 11.097, "c": 17.319}, "sites": [["Zr", "4a", 0, 0, 0], ["Zr", "4c", 0, 0.1599, 0.25], ["Zr", "8f", 0, 0.2747, 0.5784], ["Zr", "8f", 0, 0.4606, 0.1534], ["C", "8f", 0, 0.0897, 0.1246], ["C", "8f", 0, 0.3611, 0.0406], ["P", "4c", 0, 0.8372, 0.25]], "relaxed_in": "r²SCAN", "starting_structure": "a guess, made by putting other elements into a known structure and scaling its cell"}, "ground_state": {"method": "r²SCAN", "program": "our DFT code", "energy_above_hull_meV_per_atom": 0, "magnetic_order": "none"}, "run_times": {"this_property": ["Our DFT code, r²SCAN single point with Bader charges (22 atoms, 300 k-points): 20 s on 16 vCPUs (AMD EPYC)."]}}